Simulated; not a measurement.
{"property": "nucleation of a metal on a surface: a small cluster, flat against heaped", "metal": "Ag", "atoms": 6, "substrate": "bare β-Mo₂N(001)", "series": ["Ag clusters on bare β-Mo₂N(001), by the number of atoms", "Clusters of 6 atoms on bare β-Mo₂N(001), by the metal", "Clusters of 6 Ag atoms, by the substrate"], "slab": "The slab was cut from the bulk crystal, with 4 atomic layers. The lowest 2 are held at the bulk's places. Its cell has 96 atoms. In r²SCAN+rVV10 this slab is slightly lower with weak magnetic moments, which may be an artefact of the functional.", "method": "Plane-wave PAW DFT, with a dipole correction, a 3×3 k-mesh and 0.15 eV of Gaussian smearing, from which the energies are extrapolated to none. PBEsol (cutoff 510 eV) chose the structures. r²SCAN+rVV10 (510 eV) and RPBE (510 eV) relaxed those again wherever they give a value, with no wider search. All are on r²SCAN+rVV10's lattice. In the DFT code each final energy had a search for lower electronic states with collinear spins, which doesn't try every magnetic order. There is no spin–orbit, zero-point or thermal term, and no vibrations were calculated. The free atom is in each method's lowest state, which needn't be the real atom's.", "search": "The learned potentials PET-MAD-S v1.6.0 and PET-OMat-S v1.0.0 (with D3) and a third one relaxed 490 random, grown and altered starts, and any that split or came within 4.3 Å of its periodic image was dropped. PBEsol at 450 eV on a 2×2 k-mesh shifted off Γ began to relax 22 of their low structures, and went on with 6, of which 3 had the full settings. A potential also chose some of the relaxations' steps, but every structure here ends on DFT's own forces (at most 0.06 eV/Å, or 0.08 in the other relaxed methods).", "definitions": "A cluster is heaped if an atom sits on top of others, or stands over 1.2 Å above one and clearly further from the slab, so an upright one counts. Any other is called flat, and can be tilted, puckered or even three-dimensional. Either may be a saddle. One under which a bond of the slab has parted counts apart, as reacted. Reactions, alloying and defects weren't searched for. But for their difference, the energies are of the lower of flat and heaped, and a positive binding is a gain.", "known_errors": "This method missed our own marks against measurements. In r²SCAN+rVV10, dimers' binding on metals had a median error of 47% (0.09 eV; always guessing the measured median gives 34%), too strong in 6 of 14, with the right sign in 10 of 11 changes over 0.1 eV. Lone atoms' binding, nearly all on metals, had a median error of 26% (0.53 eV; always guessing the measured median gives 15%), too strong in 21 of 26, with the right sign in 48 of 62 changes over 0.1 eV. Whether the flat cluster of six is the lower gave the observed wetting in 50 of 59 pairs, and wrongly said 'wets' in 9 and 'does not wet' in 0, while guessing that metals alone are wetted gets 50. No nitride, silica or passivated face was among these. A search of twice the effort from another seed, on 25 random pairs of this sort, ended over 0.1 eV lower for 8 of 129 structures and as much higher for 1 (by at most 1.2 eV, or 11% of that one's binding against free atoms). It found 6 forms that the first hadn't, and missed 3. With a denser mesh (and a metal one layer thicker) or a wider sheet, the binding per atom of 12 clusters of four against free atoms moved by at most 0.09 eV (2%). Heaped less flat moved by at most 0.11 eV (10% of its mean size), but for one case whose new search missed the lowest heap, by 2.0 eV.", "doubts": ["Some of these results are doubtful; see the notes after them."], "energies_eV": {"heaped less flat, for the whole cluster (positive if flat is lower)": {"PBEsol": 0.89, "r²SCAN+rVV10": 0.84}, "binding per atom, against lone adatoms": {"PBEsol": 0.04, "r²SCAN+rVV10": 0.11, "RPBE": 0.0}, "binding of the last atom, against a lone adatom": {"PBEsol": -0.43, "r²SCAN+rVV10": -0.31, "RPBE": -0.44}, "energy per atom over the bulk metal": {"PBEsol": 0.15, "r²SCAN+rVV10": 0.23, "RPBE": 0.06}, "binding per atom, against free atoms": {"PBEsol": 2.94, "r²SCAN+rVV10": 2.94, "RPBE": 1.96}, "binding against two clusters, of 3 and 3 atoms": {"PBEsol": 0.74, "r²SCAN+rVV10": 0.84, "RPBE": 0.59}}, "agreement_on_the_sign": {"heaped less flat, for the whole cluster (positive if flat is lower)": "all 2 methods agree", "binding per atom, against lone adatoms": "too close to tell, as a value is within 0.04 eV of zero"}, "changes_of_form": ["In RPBE the flat cluster became heaped."], "structures_in_PBEsol": {"surface_cell_ang": [[12.01, 0.0], [0.0, 12.01]], "flat": {"shape": "planar", "raised_atoms": 0, "distances_between_neighbours_ang": [2.65, 2.65, 2.87, 2.87, 2.91, 2.92, 3.05], "each_atom's_nearest_in_the_slab_ang": ["Mo 2.75, Mo 2.79, Mo 3.00, Mo 3.06", "Mo 2.75, Mo 2.83, Mo 2.92, Mo 2.95", "Mo 2.75, Mo 2.83, Mo 2.92, Mo 2.95", "N 2.43", "Mo 2.75, Mo 2.79, Mo 3.00, Mo 3.06", "N 2.63, Mo 2.86"], "heights_over_the_clean_slab's_highest_atom_but_H_ang": [1.67, 1.62, 1.62, 2.1, 1.67, 2.3], "largest_move_of_a_slab_atom_but_H_ang": 0.32, "bader_charge_e": -1.13, "atoms'_Hirshfeld_moments_muB": [0.0, 0.0, 0.0, 0.0, 0.0, 0.0], "moment_of_the_cell_muB": 0.0, "work_function_eV": 4.11, "binding_within_the_cluster_lifted_off_and_frozen_eV": 8.0, "binding_of_that_frozen_cluster_to_the_slab_eV": 9.64, "distance_to_its_periodic_image_ang": 6.3, "atoms_from_its_middle_ang": ["Ag -3.14 0.44 -0.16", "Ag -0.59 -2.55 -0.21", "Ag 2.55 0.59 -0.21", "Ag -0.26 0.26 0.27", "Ag -0.44 3.14 -0.16", "Ag 1.89 -1.89 0.47"], "nearest_slab_atoms_ang": ["N -0.41 0.41 -2.15", "N 2.64 -2.64 -1.93", "Mo 1.13 2.00 -2.10", "Mo -2.00 -1.14 -2.11", "Mo -1.91 1.91 -2.18", "Mo 4.08 1.91 -2.18", "Mo -1.91 -4.08 -2.18", "Mo 1.08 -1.08 -2.15", "Mo 1.04 -4.07 -2.09", "Mo 4.07 -1.04 -2.09", "Mo -4.90 1.90 -2.10", "Mo -1.90 4.90 -2.10", "Mo -4.91 -1.05 -2.17", "Mo 1.05 4.91 -2.17", "N 2.63 3.48 -1.87", "N -3.48 -2.63 -1.87"]}, "heaped": {"shape": "three-dimensional", "raised_atoms": 1, "distances_between_neighbours_ang": [2.67, 2.68, 2.74, 2.74, 2.8, 2.93, 2.94, 2.99, 3.06], "each_atom's_nearest_in_the_slab_ang": ["Mo 2.78, Mo 2.82, Mo 2.91, Mo 2.96", "Mo 3.96", "N 2.35", "N 2.30", "Mo 2.84, Mo 2.85, Mo 2.87, Mo 2.98", "Mo 2.84, Mo 2.86, Mo 2.87, Mo 2.99"], "heights_over_the_clean_slab's_highest_atom_but_H_ang": [1.63, 3.56, 2.04, 2.03, 1.65, 1.66], "largest_move_of_a_slab_atom_but_H_ang": 0.3, "bader_charge_e": -0.93, "atoms'_Hirshfeld_moments_muB": [0.0, 0.0, 0.0, 0.0, 0.0, 0.0], "moment_of_the_cell_muB": 0.0, "work_function_eV": 4.17, "binding_within_the_cluster_lifted_off_and_frozen_eV": 8.0, "binding_of_that_frozen_cluster_to_the_slab_eV": 8.74, "distance_to_its_periodic_image_ang": 6.3, "atoms_from_its_middle_ang": ["Ag 1.21 -3.59 -0.46", "Ag -0.23 0.70 1.46", "Ag 1.36 -0.83 -0.05", "Ag -1.80 2.25 -0.07", "Ag 1.12 2.13 -0.44", "Ag -1.67 -0.66 -0.43"], "nearest_slab_atoms_ang": ["N -1.82 2.27 -2.37", "N 1.20 -0.75 -2.39", "Mo -0.37 -2.30 -2.35", "Mo 2.70 -2.24 -2.44", "Mo 2.75 0.80 -2.35", "Mo -0.29 0.76 -2.50", "Mo -3.32 0.69 -2.35", "Mo -0.25 3.78 -2.36", "Mo 2.70 -5.23 -2.36", "Mo -0.27 -5.23 -2.43", "Mo 2.68 3.72 -2.42", "Mo -3.27 -2.21 -2.43", "Mo -3.29 3.75 -2.45"]}}, "lone_adatom": {"binding_against_the_free_atom_eV": {"PBEsol": 2.9, "r²SCAN+rVV10": 2.83, "RPBE": 1.96}, "in_PBEsol": {"each_atom's_nearest_in_the_slab_ang": ["Mo 2.84, Mo 2.84, Mo 2.87, Mo 2.87"], "heights_over_the_clean_slab's_highest_atom_but_H_ang": [1.61], "largest_move_of_a_slab_atom_but_H_ang": 0.05, "bader_charge_e": -0.31, "atoms'_Hirshfeld_moments_muB": [0.0], "moment_of_the_cell_muB": 0.0, "work_function_eV": 3.97}}, "free_atom's_unpaired_electrons": {"PBEsol": 1.0, "r²SCAN+rVV10": 1.0, "RPBE": 1.0}, "bulk_metal_cohesive_energy_eV": {"PBEsol": 3.09, "r²SCAN+rVV10": 3.17, "RPBE": 2.02}, "clean_slab_in_PBEsol": {"work_function_eV": 3.91}, "other_runs": "Those of the lone adatom, the clean slab and the other references are in this pair's record of two atoms, and each smaller cluster's in its own.", "notes_on_the_results": {"doubts": ["The clean slab is magnetic in r²SCAN+rVV10, which may be an artefact, and the energies there include whatever of that magnetism the metal quenches."]}, "run_times": ["relaxations with a learned potential, and not DFT, 5 runs (102 atoms): 1 to 11 s each on one shared H100.", "search for a cluster's structures on the learned potential PET-MAD-S v1.6.0 (102 atoms): 800 s on 8 vCPUs (AMD EPYC).", "search for a cluster's structures on the learned potential PET-OMat-S v1.0.0 (102 atoms): 525 s on 8 vCPUs (AMD EPYC).", "PBEsol points of a first look at a cluster, in the DFT code, 6 runs (102 atoms): 100 to 282 s each on 8 vCPUs (AMD EPYC, AMD EPYC 9755, Intel Xeon).", "PBEsol points of a first look at a cluster (first steps chosen on PET-MAD-S v1.6.0, corrected to them), in the DFT code, 5 runs (102 atoms): 111 to 156 s each on 8 vCPUs (AMD EPYC, AMD EPYC 9755, Intel Xeon).", "PBEsol points of a first look at a cluster (first steps chosen on PET-OMat-S v1.0.0, corrected to them), in the DFT code, 11 runs (102 atoms): 80 to 282 s each on 8 vCPUs (AMD EPYC, AMD EPYC 9755, Intel Xeon).", "PBEsol points that relax a cluster (first steps chosen on PET-OMat-S v1.0.0, corrected to them), in the DFT code, 3 runs (102 atoms): 128 to 411 s each on 8 vCPUs (AMD EPYC, Intel Xeon).", "PBEsol points that relax a cluster, in the DFT code, 2 runs (102 atoms): 61 to 106 s each on 8 vCPUs (AMD EPYC).", "PBEsol points that relax a cluster (first steps chosen on PET-MAD-S v1.6.0, corrected to them), in the DFT code (102 atoms): 128 s on 8 vCPUs (AMD EPYC 9755).", "PBEsol points that relax a cluster, with the search for lower states (first steps chosen on PET-OMat-S v1.0.0, corrected to them), in the DFT code (102 atoms): 591 s on 32 vCPUs (AMD EPYC 9755).", "PBEsol points that relax a cluster, with the search for lower states (first steps chosen on PET-MAD-S v1.6.0, corrected to them), in the DFT code (102 atoms): 1,209 s on 32 vCPUs (AMD EPYC 9755).", "PBEsol points that relax a cluster, with the search for lower states, in the DFT code (102 atoms): 317 s on 32 vCPUs (AMD EPYC).", "r²SCAN+rVV10 points that relax a cluster, with the search for lower states (first steps chosen on PET-OMat-S v1.0.0, corrected to them), in the DFT code (102 atoms): 3,199 s on 32 vCPUs (Intel Xeon).", "RPBE points that relax a cluster, with the search for lower states (first steps chosen on PET-OMat-S v1.0.0, corrected to them), in the DFT code (102 atoms): 410 s on 32 vCPUs (AMD EPYC).", "PBEsol single points of a cluster lifted off its slab, with the search for lower states, in the DFT code, 2 runs (6 atoms): 18 to 30 s each on 8 vCPUs (AMD EPYC 9755).", "r²SCAN+rVV10 points that relax a cluster, with the search for lower states, in the DFT code (102 atoms): 1,007 s on 32 vCPUs (AMD EPYC).", "RPBE points that relax a cluster, with the search for lower states, in the DFT code (102 atoms): 529 s on 32 vCPUs (AMD EPYC)."]}